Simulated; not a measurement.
{"property": "segregation of a dopant, solute or vacancy to a planar fault", "host": "CdSe", "host_structure": "wurtzite", "fault": "I2 stacking fault on (0 0 0 1)", "guest": "Na on a site of Cd, at a charge of −1", "series": ["Guests on sites of Cd at the I2 stacking fault on (0 0 0 1) in wurtzite CdSe"], "definition": "A segregation energy is that of the cell with the guest at a site, less that with it at the reference, 13.7 Å from the fault's middle. A negative one means that the fault binds the guest. The cell has a uniform background of opposite charge, and no free carriers. The record is for this charge alone, which needn't be the stable one. The fault is polar: in r²SCAN an electron's potential energy steps by −0.051 eV across it, as the height rises towards the cation face. So a negative guest lies 0.051 eV higher anywhere below the fault, until free carriers screen the step. Its energies are shifted to count from the crystal on the other side, with the repeated cell's own field taken out. Every method takes r²SCAN's step, so they agree more than they otherwise would. ", "method": "r²SCAN in VASP 6.6.1, with plane waves and PAW, in a fixed periodic cell of 192 sites, in which the faults lie 28 Å apart and the guest 15.1 Å from its images. The learned potential PET-MAD, which knows no charge, relaxed 20 starts, with the guest or its neighbours pushed off each site. r²SCAN relaxed every atom, from each ideal site, shaken and without symmetry. It took the PAW files Se, Cd and Na_pv, and our own optimiser moved the atoms. Any Bader charges are critic2's, on VASP's grid, and any moments are within the PAW spheres. The plane waves had a cutoff of 350 eV, with Gaussian smearing of 0.01 eV, and energies are taken to zero width. The k-mesh was 2×2×1, shifted off Γ. Each final structure was run with and without spin, unless it had closed shells and a gap of over 0.4 eV, and the lower state kept. HSE06 and PBEsol repeated the main sites as single points on r²SCAN's structures, at 350 and 350 eV. The structures were scaled by 0.992 for PBEsol, which brings the pure host to that functional's own volume. HSE06 began from r²SCAN's spin, at the one k-point (¼, ¼, ¼) and with a coarser grid for the orbitals, and its energies add r²SCAN's change from those to its own mesh and grid. There is no spin–orbit coupling, and no vibration or temperature. Neighbours are listed out to 3.24 Å, or to 1.22 times the nearest one's distance if that is more. The clean fault's and the perfect crystal's values are from smaller cells, with their own meshes and cutoffs. VASP's warning BRMIX is harmless where it comes from starting a charged cell with neutral atoms' densities.", "known_errors": "No segregation energy has been checked against a measurement. Wider or longer cells moved ten guests' energies by 0.003 eV (3%) on average, and at most by 0.019. A search with about three times the starts, and harder shakes, changed one of 32 cases drawn at random by over 0.01 eV: an interstitial H, by 0.08. None of those guests had a lone pair. Any checks and tests that are quoted were made in another program, our DFT code, on like cells. On 33 cases in semiconductors, the two programs' segregation energies differed on average by 0.005 eV (2%) in r²SCAN and 0.004 (2%) in HSE06, and at most by 0.04 of 1.5 eV.", "segregation_energy_on_the_site_nearest_the_fault's_middle_eV": {"r2SCAN": 0.034, "HSE06": 0.033, "PBEsol": 0.036}, "agreement": "The methods agree on the sign. They span 0.003, or 9% of their mean size.", "lowest_site_near_the_fault": {"height_ang": 3.98, "segregation_energy_eV": {"r2SCAN": 0.006, "HSE06": 0.008, "PBEsol": 0.007}}, "sites": [{"height_ang": 0.44, "segregation_energy_eV": {"r2SCAN": 0.034, "HSE06": 0.033, "PBEsol": 0.036}, "r2SCAN": {"without_the_guest": {"stacking": "cubic", "neighbours_ang": "4 Se at 2.660"}, "neighbours_ang": "3 Se at 2.746, 1 Se at 2.766", "move_off_the_site_ang": 0.02, "bader_charge_e": 0.8, "gap_on_a_mesh_that_misses_the_band_edges_eV": 1.66}}, {"height_ang": -3.11, "segregation_energy_eV": {"r2SCAN": 0.054, "HSE06": 0.059, "PBEsol": 0.054}, "r2SCAN": {"without_the_guest": {"stacking": "cubic", "neighbours_ang": "3 Se at 2.658, 1 Se at 2.663"}, "neighbours_ang": "2 Se at 2.743, 1 Se at 2.753, 1 Se at 2.772", "move_off_the_site_ang": 0.05, "bader_charge_e": 0.8, "gap_on_a_mesh_that_misses_the_band_edges_eV": 1.63}}, {"height_ang": 3.98, "segregation_energy_eV": {"r2SCAN": 0.006, "HSE06": 0.008, "PBEsol": 0.007}, "r2SCAN": {"without_the_guest": {"stacking": "hexagonal", "neighbours_ang": "4 Se at 2.662"}, "neighbours_ang": "2 Se at 2.749, 2 Se at 2.757", "move_off_the_site_ang": 0.03, "bader_charge_e": 0.8, "gap_on_a_mesh_that_misses_the_band_edges_eV": 1.68}}, {"height_ang": 11.07, "segregation_energy_eV": {"r2SCAN": 0.001}, "r2SCAN": {"without_the_guest": {"stacking": "hexagonal", "neighbours_ang": "4 Se at 2.661"}, "neighbours_ang": "2 Se at 2.745, 1 Se at 2.755, 1 Se at 2.773", "move_off_the_site_ang": 0.05, "bader_charge_e": 0.8, "gap_on_a_mesh_that_misses_the_band_edges_eV": 1.62}}, {"height_ang": -13.74, "role": "the reference", "stands_at_eV": 0.051, "r2SCAN": {"without_the_guest": {"stacking": "hexagonal", "neighbours_ang": "4 Se at 2.661"}, "neighbours_ang": "3 Se at 2.750, 1 Se at 2.773", "move_off_the_site_ang": 0.03, "bader_charge_e": 0.8, "gap_on_a_mesh_that_misses_the_band_edges_eV": 1.61}}], "clean_fault_r2SCAN": {"energy_mJ_per_m2": 1.7, "expansion_along_the_normal_ang": 0.0, "volume_for_each_site_ang3": 29.0}, "perfect_crystal_r2SCAN": {"space_group": "P6_3mc (186)", "unstrained_cell_to_which_the_indices_refer": {"a_ang": 4.347, "b_ang": 4.347, "c_ang": 7.089, "alpha": 90.0, "beta": 90.0, "gamma": 120.0}, "bulk_modulus_at_fixed_shape_and_sites_GPa": 52, "unstrained_gap_on_its_own_denser_mesh_eV": 1.08}, "structures_r2SCAN": {"about": "The atoms are those nearest the guest, in Å from it, with z along the fault's normal.", "cell_ang": [[13.04, -7.529, 0.0], [0.0, 15.057, 0.0], [-2.173, -1.255, 28.355]], "at_a_height_of_0.44_ang": ["Na 0.000 0.000 0.000", "Se 2.245 -1.302 -0.893", "Se -0.005 2.597 -0.893", "Se -2.250 -1.300 -0.893", "Se -0.003 -0.002 2.766", "Cd -0.006 2.542 -3.500", "Cd 2.199 -1.277 -3.501", "Cd -2.212 -1.277 -3.500", "Cd 2.142 3.779 -0.003", "Cd 4.344 -0.036 -0.002", "Cd 2.196 -3.752 -0.002", "Cd -2.152 3.779 -0.002", "Cd -4.350 -0.037 -0.003", "Cd -2.207 -3.752 -0.002", "Cd 2.144 1.238 3.582", "Cd -2.152 1.235 3.580", "Cd -0.006 -2.481 3.580"], "at_the_reference": ["Na 0.000 0.000 0.000", "Se 2.255 1.301 -0.884", "Se -0.002 -2.605 -0.883", "Se -2.256 1.300 -0.883", "Se -0.006 -0.004 2.773", "Cd 2.196 1.267 -3.493", "Cd -2.197 1.267 -3.492", "Cd 0.000 -2.538 -3.492", "Cd 2.205 3.747 0.012", "Cd 4.348 0.034 0.012", "Cd -2.208 3.747 0.012", "Cd 2.141 -3.787 0.012", "Cd -4.351 0.034 0.012", "Cd -2.145 -3.787 0.012", "Cd 2.140 1.235 3.590", "Cd -0.005 -2.482 3.589", "Cd -2.152 1.236 3.589", "Se 0.000 -0.001 -4.367"]}, "run_times": ["r²SCAN relaxation of the perfect crystal, in VASP (4 atoms): 225 s on 16 vCPUs (AMD EPYC).", "r²SCAN relaxation of a fault, with single points of it and of the perfect crystal, in VASP, 2 runs (16 to 28 atoms): 248 to 739 s each on 32 vCPUs (AMD EPYC).", "a search of a guest's sites and forms on the learned potential PET-MAD (192 atoms): 55 s on 16 vCPUs (Intel Xeon).", "r²SCAN runs of the wide cell without a guest, in VASP, 2 runs (192 atoms): 2,133 to 6,526 s each on 32 vCPUs (AMD EPYC).", "r²SCAN relaxation and single point of a guest at one site, in VASP, 5 runs (192 atoms): 3,403 to 9,054 s each on 32 vCPUs (AMD EPYC, Intel Xeon).", "HSE06 single points on r²SCAN's structures, in VASP, 4 runs (192 atoms): 7,516 to 12,069 s each on 32 vCPUs (AMD EPYC, Intel Xeon).", "PBEsol search for the perfect crystal's volume, in VASP (4 atoms): 29 s on 16 vCPUs (Intel Xeon).", "PBEsol single points on r²SCAN's structures, in VASP, 4 runs (192 atoms): 507 to 1,200 s each on 32 vCPUs (AMD EPYC, Intel Xeon)."]}